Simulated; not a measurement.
{"formula": "SrBAsO5", "space_group": "P3_121", "property": "phonon spectrum", "method": {"name": "harmonic phonons by finite displacements in r²SCAN", "program": "Our DFT code for the forces and phonopy 4.13 for the interpolation, with our own scripts for the force constants and sums", "known_error": "In our tests of r²SCAN, 11 of 136 crystals with a measured structure had an imaginary mode, and in 7 crystals whose lowest mode was at 20i to 73i cm⁻¹, VASP's lay within 9 cm⁻¹ of it."}, "notes": ["The force constants are from frozen waves at 4 distinct wavevectors, on a superlattice that is at least 13 Å across.", "The LO–TO splitting is from Born charges and ε∞ found by perturbation theory in our DFT code with r²SCAN.", "The optical frequencies at Γ are without the shift of the longitudinal modes.", "The zone's boundary is listed only where a wave doubles the cell.", "The dispersion's lines are in the reciprocal axes of the conventional cell, and run from Γ up to the wave that doubles the primitive cell. A point with * is interpolated, which is least sure for the lowest branches, and can make a real mode imaginary. At ζ = 0 the longitudinal modes have their shift for that direction.", "A negative frequency is an imaginary one.", "The remaining notes are on the crystal's structure and ground state.", "The gap in r²SCAN is typically 20 to 30% too narrow, by our tests."], "caution": "Some of these results are doubtful; see the notes after them.", "structure": {"cell": {"a": 7.049, "c": 6.962}, "sites": [["Sr", "3a", 0.3933, 0, "1/3"], ["B", "3a", 0.8988, 0, "1/3"], ["As", "3b", 0.4105, 0, "5/6"], ["O", "3b", 0.9685, 0, "5/6"], ["O", "6c", 0.145, 0.6, 0.3284], ["O", "6c", 0.153, 0.3371, 0.0235]], "relaxed_in": "r²SCAN", "starting_structure": "a guess, made by putting other elements into another crystal's structure, and relaxing or resizing it with learned potentials"}, "values": {"has_imaginary_modes": true, "most_imaginary_frequency_cm-1": -72, "most_imaginary_at": "Γ", "highest_frequency_cm-1": 1168, "optical_frequencies_at_gamma_cm-1": [-72, 74, 74, 81, 86, 91, 91, 95, 98, 98, 137, 137, 144, 177, 177, 180, 194, 202, 202, 210, 210, 249, 253, 253, 284, 299, 299, 302, 312, 327, 327, 364, 364, 376, 383, 412, 412, 436, 436, 478, 478, 508, 540, 599, 599, 625, 710, 710, 737, 762, 762, 780, 817, 817, 864, 864, 877, 894, 924, 924, 924, 926, 926, 994, 994, 994, 1004, 1158, 1158], "highest_longitudinal_frequency_at_gamma_cm-1": 1160, "frequencies_at_zone_boundary_cm-1": {"M": [-60, 55, 72, 73, 75, 81, 88, 88, 104, 104, 112, 114, 122, 132, 143, 146, 157, 161, 174, 183, 186, 200, 206, 213, 250, 251, 259, 270, 301, 306, 307, 319, 320, 340, 349, 366, 398, 406, 408, 418, 428, 434, 476, 481, 502, 539, 603, 604, 625, 710, 712, 736, 764, 775, 780, 831, 843, 859, 867, 878, 912, 912, 925, 927, 937, 939, 994, 997, 1012, 1036, 1157, 1157], "L": [25, 61, 69, 86, 92, 92, 101, 101, 114, 117, 121, 126, 130, 132, 145, 156, 158, 177, 186, 191, 196, 203, 226, 235, 245, 251, 284, 284, 305, 308, 312, 316, 322, 322, 333, 336, 379, 381, 384, 429, 437, 446, 479, 482, 503, 591, 593, 599, 614, 614, 746, 751, 764, 768, 800, 802, 845, 858, 868, 875, 890, 896, 914, 932, 937, 947, 977, 978, 1071, 1105, 1135, 1138], "A": [61, 61, 63, 73, 77, 77, 90, 106, 106, 120, 120, 121, 124, 134, 134, 165, 170, 170, 195, 198, 202, 202, 234, 234, 238, 238, 274, 287, 287, 306, 321, 321, 325, 334, 334, 340, 376, 376, 390, 426, 426, 460, 482, 482, 502, 594, 594, 598, 616, 616, 757, 760, 762, 762, 793, 793, 825, 860, 873, 873, 896, 896, 918, 935, 935, 939, 971, 971, 1071, 1100, 1155, 1155]}, "dispersion_cm-1": {"(ζ, 0, 0)": {"ζ = 0": [-72, 0, 0, 0, 74, 74, 81, 86, 91, 95, 96, 98, 104, 137, 144, 148, 177, 180, 190, 194, 202, 202, 210, 212, 249, 253, 254, 284, 299, 302, 311, 312, 327, 328, 364, 376, 383, 384, 412, 416, 436, 436, 478, 479, 508, 540, 599, 605, 625, 710, 712, 737, 762, 779, 783, 817, 849, 864, 877, 889, 894, 924, 924, 924, 926, 940, 994, 994, 1004, 1043, 1158, 1160], "ζ = 1/4*": [-66, 39, 44, 67, 75, 80, 84, 88, 93, 100, 102, 108, 123, 134, 142, 147, 155, 170, 178, 192, 195, 200, 207, 213, 250, 253, 257, 278, 300, 301, 314, 316, 325, 330, 361, 365, 389, 397, 411, 417, 433, 436, 477, 479, 505, 539, 601, 605, 625, 710, 713, 737, 763, 778, 781, 824, 847, 863, 871, 879, 905, 918, 923, 926, 933, 940, 994, 995, 1008, 1040, 1157, 1159], "ζ = 1/2": [-60, 55, 72, 73, 75, 81, 88, 88, 104, 104, 112, 114, 122, 132, 143, 146, 157, 161, 174, 183, 186, 200, 206, 213, 250, 251, 259, 270, 301, 306, 307, 319, 320, 340, 349, 366, 398, 406, 408, 418, 428, 434, 476, 481, 502, 539, 603, 604, 625, 710, 712, 736, 764, 775, 780, 831, 843, 859, 867, 878, 912, 912, 925, 927, 937, 939, 994, 997, 1012, 1036, 1157, 1157]}, "(ζ, ζ, 0)": {"ζ = 0": [-72, 0, 0, 0, 74, 74, 81, 86, 91, 95, 96, 98, 104, 137, 144, 148, 177, 180, 190, 194, 202, 202, 210, 212, 249, 253, 254, 284, 299, 302, 311, 312, 327, 328, 364, 376, 383, 384, 412, 416, 436, 436, 478, 479, 508, 540, 599, 605, 625, 710, 712, 737, 762, 779, 783, 817, 849, 864, 877, 889, 894, 924, 924, 924, 926, 940, 994, 994, 1004, 1043, 1158, 1160], "ζ = 1/3*": [-59, 63, 67, 67, 80, 80, 80, 87, 87, 106, 112, 113, 113, 131, 131, 159, 172, 172, 175, 185, 197, 197, 206, 206, 250, 250, 252, 265, 302, 302, 305, 326, 326, 341, 354, 354, 400, 409, 409, 419, 430, 430, 478, 478, 500, 540, 604, 604, 625, 710, 710, 736, 771, 771, 778, 835, 835, 864, 864, 878, 917, 918, 919, 919, 938, 938, 994, 1012, 1018, 1018, 1157, 1157], "ζ = 1/2": [-60, 55, 72, 73, 75, 81, 88, 88, 104, 104, 112, 114, 122, 132, 143, 146, 157, 161, 174, 183, 186, 200, 206, 213, 250, 251, 259, 270, 301, 306, 307, 319, 320, 340, 349, 366, 398, 406, 408, 418, 428, 434, 476, 481, 502, 539, 603, 604, 625, 710, 712, 736, 764, 775, 780, 831, 843, 859, 867, 878, 912, 912, 925, 927, 937, 939, 994, 997, 1012, 1036, 1157, 1157]}, "(0, 0, ζ)": {"ζ = 0": [-70, 0, 0, 0, 74, 74, 81, 86, 91, 91, 97, 98, 98, 137, 137, 174, 177, 177, 191, 194, 202, 202, 210, 210, 249, 253, 253, 292, 299, 299, 302, 312, 327, 327, 364, 364, 376, 410, 412, 412, 436, 436, 478, 478, 512, 548, 599, 599, 625, 710, 710, 762, 762, 764, 780, 817, 817, 864, 864, 877, 894, 924, 924, 926, 926, 938, 994, 994, 1004, 1101, 1158, 1158], "ζ = 1/4*": [36, 38, 49, 72, 76, 77, 82, 89, 92, 98, 108, 118, 130, 136, 144, 168, 170, 177, 189, 196, 202, 204, 205, 213, 243, 248, 267, 278, 297, 302, 305, 317, 325, 326, 350, 366, 373, 395, 408, 416, 432, 453, 460, 496, 505, 559, 598, 602, 621, 658, 744, 761, 763, 763, 783, 806, 823, 861, 867, 877, 894, 906, 919, 933, 936, 937, 973, 988, 1033, 1123, 1131, 1168], "ζ = 1/2": [61, 61, 63, 73, 77, 77, 90, 106, 106, 120, 120, 121, 124, 134, 134, 165, 170, 170, 195, 198, 202, 202, 234, 234, 238, 238, 274, 287, 287, 306, 321, 321, 325, 334, 334, 340, 376, 376, 390, 426, 426, 460, 482, 482, 502, 594, 594, 598, 616, 616, 757, 760, 762, 762, 793, 793, 825, 860, 873, 873, 896, 896, 918, 935, 935, 939, 971, 971, 1071, 1100, 1155, 1155]}}, "density_of_states": {"bin_width_cm-1": 100, "percent_of_modes": [11, 18, 10, 13, 8, 4, 4, 7, 8, 10, 2, 3], "percent_imaginary": 0.4}, "mean_frequency_cm-1": null, "zero_point_energy_meV_per_atom": null, "vibrational_entropy_J_per_K_mol_atoms": null, "isochoric_heat_capacity_J_per_K_mol_atoms": null}, "ground_state": {"method": "r²SCAN", "program": "our DFT code", "energy_above_hull_meV_per_atom": 0, "magnetic_order": "none"}, "notes_on_the_results": {"notes": ["There are imaginary modes at 2 of the 4 wavevectors that were calculated. The lowest calculated mode is 72i cm⁻¹ at Γ. It has 92% of its kinetic energy on O. O moves furthest. So the crystal would distort at 0 K, unless zero-point motion prevents it. Heat can make such a structure stable, which harmonic phonons can't show.", "The sums over the modes don't count as values, since they need every mode to be real. With every imaginary mode, which is 0.4% of all, taken as a real one of the same size, the sums over the zone give a mean frequency of 468 cm⁻¹, a zero-point energy of 87.1 meV per atom, and at 298 K an entropy of 18.4 and a heat capacity of 16.5 J/(K·mol of atoms). The lowest gap in the spectrum runs from 512 to 539 cm⁻¹."]}, "run_times": {"this_property": ["Our DFT code, r²SCAN single point (24 atoms, 48 k-points): 25 s on 4 vCPUs (AMD EPYC).", "Our DFT code, r²SCAN single point, 115 runs: from 8 s (24 atoms, 48 k-points) to 24 s (48 atoms, 24 k-points) on 16 vCPUs, summing to 34 min.", "Our DFT code, r²SCAN DFPT permittivity and Born charges with their ground state (24 atoms, 48 k-points, further k-points of its own for the field's response): 17 s on 16 vCPUs (AMD EPYC).", "phonopy, phonon spectrum and thermal properties from given force constants (24 atoms): 6 s on 4 vCPUs (AMD EPYC).", "phonopy, phonon density of states from given force constants (24 atoms): 4 s on 4 vCPUs (AMD EPYC).", "phonopy, phonon dispersion from given force constants (24 atoms): 2 s on 4 vCPUs (AMD EPYC).", "Together these used 9.2 vCPU-hours."]}}